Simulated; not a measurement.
{"formula": "AgBS2", "space_group": "R3c", "property": "Raman spectrum", "method": {"name": "harmonic modes at Γ, from force constants, Born charges and Raman tensors by perturbation theory in r²SCAN, with Placzek's formula for a powder's areas at 532 nm and 300 K, off resonance", "program": "The DFT code, with our own scripts for the modes, their symmetries and their areas", "known_error": "In our tests on 40 insulators, half of 110 measured Raman lines were met within 1.4%, and nine in ten within 7%; the line of largest area was the one that is measured strongest in 8 of 10 crystals (whose spectra we took from memory), and no efficiency was set against a measured one."}, "notes": ["Strongest means of largest area. Widths aren't calculated, and a narrow line may stand taller.", "Only a few kinds of bond are examined in naming a mode's motion, so it may also stretch others.", "The remaining notes are on the crystal's structure and ground state.", "r²SCAN puts Cu's and Ag's filled d levels too high, so such a compound's gap is typically 0.6 to 1.1 eV too narrow, and can close."], "caution": "Some of these results are doubtful; see the notes after them.", "structure": {"cell": {"a": 15.517, "c": 7.322}, "sites": [["Ag", "18b", 0.0131, 0.4686, 0], ["B", "18b", 0.021, 0.1208, 0.6265], ["S", "18b", 0.0429, 0.2461, 0.6417], ["S", "18b", 0.131, 0.0229, 0.1217]], "relaxed_in": "r²SCAN", "starting_structure": "a guess, made by putting other elements into another crystal's structure, and relaxing or resizing it with learned potentials"}, "values": {"lines_allowed_by_symmetry": 34, "strongest_line_cm-1": 66, "strongest_line_percent_of_area": 18, "strongest_line_efficiency_1e-9_per_cm_per_sr": 300, "total_efficiency_1e-9_per_cm_per_sr": 1700, "lines": [{"frequency_cm-1": 31, "symmetry": "E", "area_percent_of_strongest": null, "kinetic_energy_and_motion": "Ag 82%, S 17%"}, {"frequency_cm-1": 37, "symmetry": "A1", "area_percent_of_strongest": null, "kinetic_energy_and_motion": "Ag 89%"}, {"frequency_cm-1": 39, "symmetry": "E", "area_percent_of_strongest": null, "kinetic_energy_and_motion": "Ag 89%"}, {"frequency_cm-1": 41, "symmetry": "E", "area_percent_of_strongest": null, "kinetic_energy_and_motion": "Ag 90%"}, {"frequency_cm-1": 52, "symmetry": "A1", "area_percent_of_strongest": 12, "kinetic_energy_and_motion": "Ag 86%"}, {"frequency_cm-1": 53, "symmetry": "E", "area_percent_of_strongest": 11, "kinetic_energy_and_motion": "Ag 73%, S 23%"}, {"frequency_cm-1": 66, "symmetry": "E", "area_percent_of_strongest": 100, "kinetic_energy_and_motion": "S 88%; bends B₃S₆ groups"}, {"frequency_cm-1": 67, "symmetry": "A1", "area_percent_of_strongest": 11, "kinetic_energy_and_motion": "S 65%, Ag 26%"}, {"frequency_cm-1": 91, "symmetry": "E", "area_percent_of_strongest": 4, "kinetic_energy_and_motion": "Ag 71%, S 26%"}, {"frequency_cm-1": 107, "symmetry": "E", "area_percent_of_strongest": 7, "kinetic_energy_and_motion": "S 90%; bends B₃S₆ groups"}, {"frequency_cm-1": 110, "symmetry": "E", "area_percent_of_strongest": 6, "kinetic_energy_and_motion": "S 66%, Ag 22%; shifts B₃S₆ groups"}, {"frequency_cm-1": 119, "symmetry": "E", "area_percent_of_strongest": 7, "kinetic_energy_and_motion": "Ag 60%, S 36%"}, {"frequency_cm-1": 161, "symmetry": "A1", "area_percent_of_strongest": 4, "kinetic_energy_and_motion": "S 78%, Ag 16%; stretches Ag–S"}, {"frequency_cm-1": 196, "symmetry": "E", "area_percent_of_strongest": 87, "kinetic_energy_and_motion": "S 77%, Ag 18%; turns B₃S₆ groups"}, {"frequency_cm-1": 199, "symmetry": "A1", "area_percent_of_strongest": 7, "kinetic_energy_and_motion": "S 71%, Ag 22%; stretches Ag–S"}, {"frequency_cm-1": 207, "symmetry": "E", "area_percent_of_strongest": 4, "kinetic_energy_and_motion": "S 87%; turns B₃S₆ groups"}, {"frequency_cm-1": 238, "symmetry": "E", "area_percent_of_strongest": "<1", "kinetic_energy_and_motion": "S 88%; bends B₃S₆ groups"}, {"frequency_cm-1": 241, "symmetry": "E", "area_percent_of_strongest": 2, "kinetic_energy_and_motion": "S 87%; bends B₃S₆ groups"}, {"frequency_cm-1": 283, "symmetry": "E", "area_percent_of_strongest": 30, "kinetic_energy_and_motion": "S 93%; bends B₃S₆ groups"}, {"frequency_cm-1": 286, "symmetry": "E", "area_percent_of_strongest": 15, "kinetic_energy_and_motion": "S 94%; bends B₃S₆ groups"}, {"frequency_cm-1": 311, "symmetry": "A1", "area_percent_of_strongest": 50, "kinetic_energy_and_motion": "S 88%; bends B₃S₆ groups"}, {"frequency_cm-1": 331, "symmetry": "A1", "area_percent_of_strongest": 33, "kinetic_energy_and_motion": "S 89%; bends B₃S₆ groups"}, {"frequency_cm-1": 380, "symmetry": "A1", "area_percent_of_strongest": "<1", "kinetic_energy_and_motion": "B 82%, S 18%; bends B₃S₆ groups"}, {"frequency_cm-1": 409, "symmetry": "E", "area_percent_of_strongest": 16, "kinetic_energy_and_motion": "B 92%; bends B₃S₆ groups"}, {"frequency_cm-1": 421, "symmetry": "E", "area_percent_of_strongest": 2, "kinetic_energy_and_motion": "B 92%; bends B₃S₆ groups"}, {"frequency_cm-1": 431, "symmetry": "A1", "area_percent_of_strongest": 31, "kinetic_energy_and_motion": "S 100%; stretches B–S symmetrically"}, {"frequency_cm-1": 479, "symmetry": "E", "area_percent_of_strongest": 7, "kinetic_energy_and_motion": "S 99%; stretches B–S"}, {"frequency_cm-1": 481, "symmetry": "E", "area_percent_of_strongest": "<1", "kinetic_energy_and_motion": "S 99%; stretches B–S"}, {"frequency_cm-1": 838, "symmetry": "E", "area_percent_of_strongest": 8, "kinetic_energy_and_motion": "B 83%, S 17%; stretches B–S"}, {"frequency_cm-1": 843, "symmetry": "A1", "area_percent_of_strongest": 2, "kinetic_energy_and_motion": "B 79%, S 21%; stretches B–S antisymmetrically"}, {"frequency_cm-1": 854, "symmetry": "E", "area_percent_of_strongest": 27, "kinetic_energy_and_motion": "B 83%, S 17%; stretches B–S"}, {"frequency_cm-1": 911, "symmetry": "A1", "area_percent_of_strongest": 46, "kinetic_energy_and_motion": "B 88%; stretches B–S"}, {"frequency_cm-1": 946, "symmetry": "E", "area_percent_of_strongest": 6, "kinetic_energy_and_motion": "B 86%; stretches B–S"}, {"frequency_cm-1": 961, "symmetry": "E", "area_percent_of_strongest": 21, "kinetic_energy_and_motion": "B 86%; stretches B–S"}], "optical_modes_by_where_symmetry_allows_them": {"Raman and infrared": "11A1 + 23E", "neither Raman nor infrared": "12A2"}, "mean_electronic_permittivity": 5.1}, "ground_state": {"method": "r²SCAN", "program": "dft", "energy_above_hull_meV_per_atom": 0, "magnetic_order": "none"}, "notes_on_the_results": {"notes": ["Its lines under 50 cm⁻¹ aren't counted among the strongest, in the shares or in the efficiencies. They lie close to the laser's own line, and their areas go nearly as the inverse square of an unsure frequency. As calculated, and in percent of the strongest line above 50 cm⁻¹, those areas are 21 at 31, 3 at 37, 70 at 39 and 9 at 41 cm⁻¹.", "The line at 196 cm⁻¹ is 87% as strong as the strongest, so a small error could make them change places.", "For the three strongest lines above 50 cm⁻¹, the sites with at least 15% of the kinetic energy are: S2 (87%) in the E line at 66 cm⁻¹; S1 (74%) and Ag (18%) in the E line at 196 cm⁻¹; S1 (78%) in the A1 line at 311 cm⁻¹. An element's sites are numbered in the structure's order.", "With a least direct gap of only 2.36 eV in r²SCAN, the Raman strengths are rough, and in our test a gap of 1.2 eV gave ZnO the wrong strongest line. They grow fast as a gap narrows, so any error in the gap shows in them, and a laser of 2.33 eV that is near the real gap, or above it, gives other strengths, by resonance.", "Polar modes are given at their transverse frequencies, with only the Raman area that is scattered within about 15 cm⁻¹ of those. Their longitudinal and oblique waves scatter at other frequencies, up to 970 cm⁻¹, and are left out of the lines, the total and the shares.", "A separate calculation of its harmonic spectrum, by frozen waves, found no imaginary mode at its own wavevectors.", "The remaining notes are on the crystal's structure and ground state.", "Only estimates put some other structures of this formula higher, so one may still be lower. They rest partly on stored DFT results in the DFT code's r²SCAN+rVV10, shifted by a fit to the scale of the DFT code's r²SCAN, and partly on a structure that a learned potential relaxed, and DFT didn't."]}, "run_times": {"this_property": ["r²SCAN DFPT Γ-point phonons, permittivity and Born charges with their ground state (24 atoms, 32 k-points, further k-points of its own for the field's response): 95 s on 16 vCPUs (AMD EPYC).", "r²SCAN DFPT Raman tensors and χ⁽²⁾ with their ground state (24 atoms, 4×4×4 k-mesh, further k-points of its own for the field's response): 2.7 min on 16 vCPUs (AMD EPYC).", "Together these used 68 vCPU-minutes."]}}